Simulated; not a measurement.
{"formula": "Fr2AgInF6", "space_group": "Fm-3m", "property": "effective masses", "method": {"name": "r²SCAN without spin–orbit coupling or phonons, as the bare bands' conductivity masses, averaged over each edge's carriers at 300 K", "program": "The DFT code and BoltzTraP2 26.3.1", "known_error": "In our tests against HSE06 with spin–orbit coupling, r²SCAN's mean masses were 8% off for the electrons of 12 semiconductors and 13% off for the holes of nine, which were mostly too light."}, "notes": ["The distance to the next band is the least at one k-point, among the states within 0.1 eV of the edge.", "Spin–orbit coupling on its heavy atoms can change the masses markedly.", "The remaining notes are on the crystal's structure and ground state.", "Nearly all the compounds of Fr from which the hull is built are copies of like elements' compounds, so a missing competing phase is likelier than usual.", "r²SCAN puts Cu's and Ag's filled d levels too high, so such a compound's gap is typically 1 to 2 eV too narrow, and can close."], "structure": {"cell": {"a": 9.139}, "sites": [["Fr", "8c", 0.25, 0.25, 0.25], ["Ag", "4a", 0, 0, 0], ["In", "4b", 0.5, 0.5, 0.5], ["F", "24e", 0.2711, 0, 0]], "relaxed_in": "r²SCAN", "starting_structure": "a guess, made by putting other elements into another crystal's structure, with its cell estimated from like compounds, by learned potentials and a fit to DFT's volumes"}, "values": {"electron_mass_mₑ": 0.41, "electron_density_of_states_mass_mₑ": 0.41, "effective_density_of_conduction_states_at_300_K_per_cm3": 6.5e+18, "conduction_bottom_at": "Γ", "distance_to_the_next_conduction_band_eV": 3.81, "hole_mass_mₑ": 2.7, "hole_density_of_states_mass_mₑ": 12, "effective_density_of_valence_states_at_300_K_per_cm3": 1e+21, "valence_top_at": "X", "distance_to_the_next_valence_band_eV": 0.0}, "ground_state": {"method": "r²SCAN", "program": "dft", "energy_above_hull_meV_per_atom": 0, "magnetic_order": "none"}, "notes_on_the_results": {"notes": ["The valence band comes within 0.02 eV of its top at Γ too."]}, "run_times": {"this_property": ["r²SCAN single point with band energies, 5 runs (10 atoms, 4×4×4 k-mesh): from 6 s (bands at 2 k-points) to 28 s (bands at 90 k-points) on 4 vCPUs (Intel Xeon), summing to 82 s.", "r²SCAN single point with band energies, 2 runs (10 atoms, 4×4×4 k-mesh, bands at 320 k-points): 18 to 27 s each on 16 vCPUs (Intel Xeon).", "BoltzTraP2, band interpolation and Boltzmann transport (10 atoms, 3 bands, 194 irreducible k-points): 11 s on 4 vCPUs (AMD EPYC).", "Together these used 18 vCPU-minutes."]}}